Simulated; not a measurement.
{"material": "Ibam SiS₂(010) on I-42d CuInTe₂(001)", "family": "junctions of semiconductors and insulators", "design": {"substrate": "CuInTe2", "film": "SiS2", "fit": 1}, "method": "One abrupt interface between two stoichiometric slabs in vacuum, at 0 K, with the film strained to the substrate. Indices are on the axes of each space group's standard setting. Each crystal was relaxed beforehand in r²SCAN+rVV10 in VASP. The learned potential PET-MAD ranked its faces and endings, and with D3 chose the arrangement, and but for magnetic metals and some other magnets set the film's thinning and inner displacements and each slab's far face, which DFT holds as they are. r²SCAN+rVV10 in our DFT code (PAW, 480 eV, dipole correction) relaxed up to 6 Å on each side of the interface, and the same atoms of each slab alone, for up to three pairs of endings. The values are those of the pair with the highest work of separation less the cost of its two cuts, which is the potential's less what the bare slabs gain in DFT. Band edges are those of the unstrained bulk crystals in HSE06, plus any spin–orbit shift from r²SCAN in VASP, lined up by the atoms' potentials in each slab's middle, and followed to the interface along any field there.", "check_against_measurements": {"summary": "The valence offsets were compared with published measurements on 103 pairs, whatever face was measured, and the conduction offsets on 40, many of them derived from measured gaps. They were 0.91 and 0.93 eV off (root mean square). Half of the valence offsets were within 0.38 eV, but 19 missed by over 1 eV, and the worst by 3.9 eV. Sorted afterwards, those with a face that is said to be made neutral by a partly filled plane, or with a warning of a field, did no better than predicting no change, and those with a gap of over 6 eV were about 1.2 eV off. The work and the dipole are unchecked. About a fifth of the library was added after this comparison: most of its magnets, ordered alloys and semimetals, every crystal of over 24 atoms, and those with Pr, Nd or a noble gas.", "properties": {"valence offset": {"bar": "missed, with a mean error in a change of 0.92 eV, against a bar of 0.35 and 1.76 for predicting no change", "least_change_taken_as_resolved": "0.95 eV"}, "conduction offset": {"bar": "missed, with a mean error in a change of 0.70 eV, against a bar of 0.35 and 1.42 for predicting no change", "least_change_taken_as_resolved": "0.95 eV"}}}, "known_limit": "Our DFT code often warns that a k-mesh, which is shifted off Γ, lacks the crystal's symmetry. For 107 bulk crystals with that warning, the HSE06 gaps were within 0.1 eV of VASP's. Its effect on the slabs is untested.", "warnings": ["Nothing tests how far the two crystals would react in time, or whether this interface could be grown. Other faces, endings or oxygen contents can give very different values."], "caution": "Some of these results are doubtful; see the notes after them.", "substrate": {"formula": "CuInTe2", "space_group": "I-42d", "lattice_lengths_A": [6.209, 6.209, 12.407], "face": "(001)", "cells_in_the_ending": 1, "outer_planes_before_relaxing": "Te, CuIn at 1.6 Å (the cut goes through a plane of Te₂, and leaves it partly filled, with Te)", "on_the_relaxed_bare_face": "each element's outermost atom lies at a depth of 0.0 Å for Te, 2.0 Å for Cu and 2.1 Å for In", "hse06_gap_eV": 0.83, "r2scan_rvv10_gap_without_spin_orbit_coupling_eV": 0.46, "spin_orbit_coupling_included": true, "bare_ionisation_energy_eV": 5.65, "bare_electron_affinity_eV": 4.81}, "film": {"formula": "SiS2", "space_group": "Ibam", "lattice_lengths_A": [5.58, 9.494, 5.525], "face": "(010)", "cells_in_the_ending": 1, "outer_planes_before_relaxing": "S₂, Si₂ at 1.1 Å, S₂ at 2.3 Å", "on_the_relaxed_bare_face": "each element's outermost atom lies at a depth of 0.0 Å for S and 1.2 Å for Si", "note": "The lattice lengths are the unstrained crystal's, and the bare levels the strained film's.", "hse06_gap_eV": 3.88, "r2scan_rvv10_gap_without_spin_orbit_coupling_eV": 3.13, "spin_orbit_coupling_included": false, "bare_ionisation_energy_eV": 6.89, "bare_electron_affinity_eV": 3.01}, "fit": "5 cells of SiS₂(010) on 4 of CuInTe₂(001), with [201] along [100], in 154.2 Å² and 248 atoms; the film is strained by +0.5% and −0.5% in the plane and +0.4% along its normal", "values": {"valence_offset_eV": -1.29, "conduction_offset_eV": 1.76, "work_of_separation_J_per_m2": 0.1, "shortest_distance_across_A": 3.53, "interface_dipole_eV": -0.04, "alignment": "straddling (type I), with the lower conduction edge in CuInTe₂ and the higher valence edge in CuInTe₂"}, "standard_errors": {}, "definitions": {"valence_offset_eV": "The film's valence edge less the substrate's.", "conduction_offset_eV": "The film's conduction edge less the substrate's.", "work_of_separation_J_per_m2": "The energy to part the interface into two relaxed slabs, with the film still strained.", "shortest_distance_across_A": "The shortest distance between an atom of the substrate and one of the film.", "interface_dipole_eV": "How far joining raises the film's levels against the substrate's, from where a common vacuum level puts them."}, "search": ["the learned potential PET-MAD, with D3's dispersion, relaxed 32 placings, and has a work of separation of 0.11 J/m² for this one", "CuInTe₂ ends, before relaxing and in one cell of its face, in Te, CuIn at 1.6 Å (the cut goes through a plane of Te₂, and leaves it partly filled, with Te)", "SiS₂ ends, before relaxing and in one cell of its face, in S₂, Si₂ at 1.1 Å, S₂ at 2.3 Å"], "other_endings": [], "bonding": "shortest distance across 3.53 Å (S–Te, the film's atom first); contacts within 1.17 times their covalent radii and 0.7 Å of both atoms' shortest: none", "structure": {"cell_A": [[12.418, 0.0, 0.0], [0.0, 12.418, 0.0], [0.0, 0.0, 60.48]], "symbols": "Te Cu In Te Te Cu In Te Te Cu In Te Te Cu In Te Te Cu In Te Te Cu In Te Te Cu In Te Te Cu In Te Te Cu In Te Te Cu In Te Te Cu In Te Te Cu In Te Te Cu In Te Te Cu In Te Te Cu In Te Te Cu In Te Te Cu In Te Te Cu In Te Te Cu In Te Te Cu In Te Te Cu In Te Te Cu In Te Te Cu In Te Te Cu In Te Te Cu In Te Te Cu In Te Te Cu In Te Te Cu In Te Te Cu In Te Te Cu In Te Te Cu In Te Te Cu In Te S S Si Si S S S S Si Si S S S S Si Si S S S S Si Si S S S S Si Si S S S S Si Si S S S S Si Si S S S S Si Si S S S S Si Si S S S S Si Si S S S S Si Si S S S S Si Si S S S S Si Si S S S S Si Si S S S S Si Si S S S S Si Si S S S S Si Si S S S S Si Si S S S S Si Si S S S S Si Si S S", "substrate_atoms": 128, "positions_from_the_learned_potential_A": [[1.67, 4.45, 7.46], [6.7, 3.67, 9.49], [2.63, 5.71, 9.58], [4.74, 4.44, 10.94], [1.56, 1.75, 10.89], [3.12, 3.09, 12.46], [6.21, 6.25, 12.51], [4.44, 1.55, 14.04], [1.76, 4.66, 14.04], [3.1, 6.21, 15.59], [6.21, 3.1, 15.59], [1.55, 1.34, 17.14], [4.66, 4.87, 17.14], [6.21, 6.21, 18.69], [3.1, 3.1, 18.69], [1.34, 4.66, 20.24], [4.87, 1.55, 20.24], [6.21, 3.1, 21.79], [3.1, 6.21, 21.79], [4.66, 4.44, 23.34], [1.55, 1.76, 23.34], [3.1, 3.1, 24.89], [6.21, 6.21, 24.89], [4.44, 1.55, 26.45], [1.76, 4.66, 26.45], [3.09, 6.2, 28.03], [6.21, 3.14, 27.97], [1.47, 1.33, 29.54], [4.64, 4.83, 29.58], [11.93, 0.54, 31.0], [3.57, 2.6, 30.91], [4.57, 1.42, 33.07], [1.67, 10.66, 7.46], [6.7, 9.88, 9.49], [2.63, 11.92, 9.58], [4.74, 10.65, 10.94], [1.56, 7.95, 10.89], [3.12, 9.3, 12.46], [6.21, 0.04, 12.51], [4.44, 7.76, 14.04], [1.76, 10.87, 14.04], [3.1, 12.42, 15.59], [6.21, 9.31, 15.59], [1.55, 7.55, 17.14], [4.66, 11.08, 17.14], [6.21, 12.42, 18.69], [3.1, 9.31, 18.69], [1.34, 10.87, 20.24], [4.87, 7.76, 20.24], [6.21, 9.31, 21.79], [3.1, 12.42, 21.79], [4.66, 10.65, 23.34], [1.55, 7.97, 23.34], [3.1, 9.31, 24.89], [6.21, 12.42, 24.89], [4.44, 7.76, 26.45], [1.76, 10.87, 26.45], [3.1, 12.4, 28.03], [6.2, 9.36, 27.97], [1.44, 7.53, 29.54], [4.63, 11.04, 29.61], [11.89, 6.75, 31.01], [3.59, 8.76, 30.89], [4.59, 7.54, 33.01], [7.88, 4.45, 7.46], [0.49, 3.67, 9.49], [8.84, 5.71, 9.58], [10.95, 4.44, 10.94], [7.77, 1.75, 10.89], [9.33, 3.09, 12.46], [0.0, 6.25, 12.51], [10.65, 1.55, 14.04], [7.97, 4.66, 14.04], [9.31, 6.21, 15.59], [12.42, 3.1, 15.59], [7.76, 1.34, 17.14], [10.87, 4.87, 17.14], [12.42, 6.21, 18.69], [9.31, 3.1, 18.69], [7.55, 4.66, 20.24], [11.08, 1.55, 20.24], [12.42, 3.1, 21.79], [9.31, 6.21, 21.79], [10.87, 4.44, 23.34], [7.76, 1.76, 23.34], [9.31, 3.1, 24.89], [12.42, 6.21, 24.89], [10.65, 1.55, 26.45], [7.97, 4.66, 26.45], [9.32, 6.18, 28.02], [12.42, 3.14, 27.97], [7.66, 1.32, 29.57], [10.84, 4.81, 29.61], [5.68, 0.55, 31.04], [9.79, 2.56, 30.93], [10.84, 1.37, 33.05], [7.88, 10.66, 7.46], [0.49, 9.88, 9.49], [8.84, 11.92, 9.58], [10.95, 10.65, 10.94], [7.77, 7.95, 10.89], [9.33, 9.3, 12.46], [0.0, 0.04, 12.51], [10.65, 7.76, 14.04], [7.97, 10.87, 14.04], [9.31, 12.42, 15.59], [12.42, 9.31, 15.59], [7.76, 7.55, 17.14], [10.87, 11.08, 17.14], [12.42, 12.42, 18.69], [9.31, 9.31, 18.69], [7.55, 10.87, 20.24], [11.08, 7.76, 20.24], [12.42, 9.31, 21.79], [9.31, 12.42, 21.79], [10.87, 10.65, 23.34], [7.76, 7.97, 23.34], [9.31, 9.31, 24.89], [12.42, 12.42, 24.89], [10.65, 7.76, 26.45], [7.97, 10.87, 26.45], [9.29, 12.41, 28.03], [12.41, 9.36, 27.97], [7.67, 7.54, 29.51], [10.85, 11.05, 29.58], [5.72, 6.75, 30.97], [9.8, 8.79, 30.87], [10.74, 7.58, 33.03], [0.44, 8.92, 53.02], [1.24, 5.41, 53.02], [12.01, 4.68, 51.87], [0.84, 7.17, 51.87], [2.49, 7.89, 50.73], [11.6, 6.44, 50.73], [1.67, 5.2, 48.15], [0.02, 9.13, 48.14], [10.78, 8.41, 47.02], [9.53, 5.93, 47.02], [11.19, 6.65, 45.88], [2.91, 7.69, 45.89], [0.42, 8.93, 43.38], [1.26, 5.41, 43.38], [12.02, 4.69, 42.25], [0.84, 7.17, 42.25], [2.5, 7.89, 41.12], [11.6, 6.45, 41.12], [1.7, 5.15, 38.56], [0.01, 9.2, 38.55], [3.32, 5.92, 37.42], [2.09, 3.44, 37.35], [11.28, 6.61, 36.37], [0.46, 2.74, 36.17], [7.89, 11.4, 53.02], [8.69, 7.9, 53.02], [7.05, 7.17, 51.87], [8.29, 9.65, 51.87], [9.94, 10.37, 50.73], [6.64, 8.92, 50.73], [9.12, 7.69, 48.15], [7.47, 11.62, 48.14], [5.81, 10.9, 47.02], [4.57, 8.41, 47.02], [6.22, 9.13, 45.88], [10.36, 10.17, 45.89], [7.87, 11.41, 43.38], [8.71, 7.89, 43.38], [7.05, 7.17, 42.25], [8.29, 9.65, 42.25], [9.95, 10.38, 41.12], [6.63, 8.93, 41.12], [9.13, 7.67, 38.54], [7.47, 11.64, 38.55], [10.8, 8.4, 37.43], [9.56, 5.91, 37.43], [6.19, 9.14, 36.29], [7.95, 5.21, 36.21], [2.92, 1.47, 53.02], [3.72, 10.38, 53.02], [2.08, 9.65, 51.87], [3.32, 12.13, 51.87], [4.98, 0.44, 50.73], [1.67, 11.41, 50.73], [4.15, 10.17, 48.15], [2.5, 1.68, 48.14], [0.84, 0.96, 47.02], [12.02, 10.89, 47.02], [1.26, 11.62, 45.88], [5.39, 0.24, 45.89], [2.91, 1.48, 43.38], [3.74, 10.37, 43.38], [2.08, 9.65, 42.25], [3.33, 12.14, 42.25], [4.98, 0.44, 41.12], [1.67, 11.42, 41.12], [4.17, 10.17, 38.6], [2.49, 1.66, 38.45], [5.81, 10.89, 37.44], [4.55, 8.41, 37.45], [1.19, 11.63, 36.15], [2.87, 7.71, 36.34], [10.37, 3.95, 53.02], [11.17, 0.45, 53.02], [9.53, 12.13, 51.87], [10.77, 2.2, 51.87], [0.01, 2.92, 50.73], [9.12, 1.47, 50.73], [11.6, 0.24, 48.15], [9.95, 4.17, 48.14], [8.29, 3.44, 47.02], [7.05, 0.96, 47.02], [8.71, 1.68, 45.88], [0.42, 2.72, 45.89], [10.36, 3.96, 43.38], [11.19, 0.44, 43.38], [9.53, 12.14, 42.25], [10.78, 2.2, 42.25], [0.02, 2.92, 41.12], [9.12, 1.48, 41.12], [11.58, 0.27, 38.45], [9.93, 4.13, 38.55], [0.82, 0.97, 37.31], [11.99, 10.91, 37.35], [8.65, 1.69, 36.21], [10.37, 10.11, 36.21], [5.4, 6.43, 53.02], [6.2, 2.93, 53.02], [4.56, 2.2, 51.87], [5.8, 4.68, 51.87], [7.46, 5.41, 50.73], [4.15, 3.96, 50.73], [6.63, 2.72, 48.15], [4.98, 6.65, 48.14], [3.32, 5.93, 47.02], [2.08, 3.44, 47.02], [3.74, 4.17, 45.88], [7.87, 5.21, 45.89], [5.39, 6.45, 43.38], [6.23, 2.92, 43.38], [4.57, 2.2, 42.25], [5.81, 4.69, 42.25], [7.47, 5.41, 41.12], [4.15, 3.96, 41.12], [6.61, 2.74, 38.51], [4.99, 6.63, 38.54], [8.28, 3.44, 37.37], [7.03, 0.97, 37.4], [3.71, 4.22, 36.19], [5.37, 0.21, 36.29]], "relaxed_positions_A": [[1.67, 4.45, 7.46], [6.7, 3.67, 9.49], [2.63, 5.71, 9.58], [4.74, 4.44, 10.94], [1.56, 1.75, 10.89], [3.12, 3.09, 12.46], [6.21, 6.25, 12.51], [4.44, 1.55, 14.04], [1.76, 4.66, 14.04], [3.1, 6.21, 15.59], [6.21, 3.1, 15.59], [1.55, 1.34, 17.14], [4.66, 4.87, 17.14], [6.21, 6.21, 18.69], [3.1, 3.1, 18.69], [1.34, 4.66, 20.24], [4.87, 1.55, 20.24], [6.21, 3.1, 21.79], [3.1, 6.21, 21.79], [4.66, 4.44, 23.34], [1.55, 1.76, 23.34], [3.1, 3.1, 24.89], [6.21, 6.21, 24.89], [4.44, 1.55, 26.45], [1.76, 4.66, 26.45], [3.08, 6.21, 28.02], [6.2, 3.14, 27.98], [1.48, 1.34, 29.53], [4.63, 4.85, 29.57], [11.96, 0.54, 30.97], [3.55, 2.64, 30.95], [4.58, 1.4, 33.04], [1.67, 10.66, 7.46], [6.7, 9.88, 9.49], [2.63, 11.92, 9.58], [4.74, 10.65, 10.94], [1.56, 7.95, 10.89], [3.12, 9.3, 12.46], [6.21, 0.04, 12.51], [4.44, 7.76, 14.04], [1.76, 10.87, 14.04], [3.1, 12.42, 15.59], [6.21, 9.31, 15.59], [1.55, 7.55, 17.14], [4.66, 11.08, 17.14], [6.21, 12.42, 18.69], [3.1, 9.31, 18.69], [1.34, 10.87, 20.24], [4.87, 7.76, 20.24], [6.21, 9.31, 21.79], [3.1, 12.42, 21.79], [4.66, 10.65, 23.34], [1.55, 7.97, 23.34], [3.1, 9.31, 24.89], [6.21, 12.42, 24.89], [4.44, 7.76, 26.45], [1.76, 10.87, 26.45], [3.09, 12.4, 28.02], [6.19, 9.37, 27.98], [1.46, 7.54, 29.54], [4.62, 11.06, 29.61], [11.91, 6.76, 30.98], [3.58, 8.8, 30.93], [4.57, 7.49, 33.0], [7.88, 4.45, 7.46], [0.49, 3.67, 9.49], [8.84, 5.71, 9.58], [10.95, 4.44, 10.94], [7.77, 1.75, 10.89], [9.33, 3.09, 12.46], [0.0, 6.25, 12.51], [10.65, 1.55, 14.04], [7.97, 4.66, 14.04], [9.31, 6.21, 15.59], [12.42, 3.1, 15.59], [7.76, 1.34, 17.14], [10.87, 4.87, 17.14], [12.42, 6.21, 18.69], [9.31, 3.1, 18.69], [7.55, 4.66, 20.24], [11.08, 1.55, 20.24], [12.42, 3.1, 21.79], [9.31, 6.21, 21.79], [10.87, 4.44, 23.34], [7.76, 1.76, 23.34], [9.31, 3.1, 24.89], [12.42, 6.21, 24.89], [10.65, 1.55, 26.45], [7.97, 4.66, 26.45], [9.3, 6.19, 28.02], [12.4, 3.15, 27.98], [7.67, 1.33, 29.56], [10.83, 4.83, 29.61], [5.71, 0.55, 31.0], [9.78, 2.59, 30.97], [10.83, 1.32, 33.03], [7.88, 10.66, 7.46], [0.49, 9.88, 9.49], [8.84, 11.92, 9.58], [10.95, 10.65, 10.94], [7.77, 7.95, 10.89], [9.33, 9.3, 12.46], [0.0, 0.04, 12.51], [10.65, 7.76, 14.04], [7.97, 10.87, 14.04], [9.31, 12.42, 15.59], [12.42, 9.31, 15.59], [7.76, 7.55, 17.14], [10.87, 11.08, 17.14], [12.42, 12.42, 18.69], [9.31, 9.31, 18.69], [7.55, 10.87, 20.24], [11.08, 7.76, 20.24], [12.42, 9.31, 21.79], [9.31, 12.42, 21.79], [10.87, 10.65, 23.34], [7.76, 7.97, 23.34], [9.31, 9.31, 24.89], [12.42, 12.42, 24.89], [10.65, 7.76, 26.45], [7.97, 10.87, 26.45], [9.28, 12.42, 28.02], [12.4, 9.36, 27.98], [7.69, 7.55, 29.52], [10.84, 11.07, 29.58], [5.74, 6.75, 30.94], [9.78, 8.84, 30.92], [10.74, 7.55, 33.01], [0.44, 8.92, 52.95], [1.24, 5.41, 52.95], [12.02, 4.68, 51.8], [0.84, 7.16, 51.8], [2.5, 7.89, 50.66], [11.61, 6.44, 50.66], [1.67, 5.2, 48.07], [0.02, 9.13, 48.07], [10.78, 8.41, 46.94], [9.54, 5.93, 46.94], [11.2, 6.65, 45.81], [2.91, 7.69, 45.81], [0.43, 8.93, 43.31], [1.26, 5.41, 43.31], [12.02, 4.68, 42.18], [0.85, 7.17, 42.18], [2.5, 7.89, 41.05], [11.6, 6.45, 41.05], [1.69, 5.16, 38.55], [0.02, 9.19, 38.54], [3.32, 5.93, 37.41], [2.09, 3.44, 37.35], [11.29, 6.61, 36.37], [0.46, 2.74, 36.17], [7.89, 11.4, 52.95], [8.69, 7.9, 52.95], [7.05, 7.16, 51.8], [8.29, 9.65, 51.8], [9.95, 10.37, 50.66], [6.64, 8.92, 50.66], [9.12, 7.69, 48.07], [7.47, 11.61, 48.07], [5.81, 10.89, 46.94], [4.57, 8.41, 46.94], [6.23, 9.13, 45.81], [10.36, 10.17, 45.81], [7.88, 11.41, 43.31], [8.71, 7.89, 43.31], [7.05, 7.17, 42.18], [8.3, 9.65, 42.18], [9.95, 10.37, 41.05], [6.64, 8.93, 41.05], [9.13, 7.68, 38.53], [7.48, 11.64, 38.55], [10.8, 8.4, 37.42], [9.57, 5.9, 37.42], [6.2, 9.14, 36.29], [7.96, 5.21, 36.21], [2.92, 1.47, 52.95], [3.72, 10.38, 52.95], [2.08, 9.65, 51.8], [3.32, 12.13, 51.8], [4.98, 0.44, 50.66], [1.67, 11.41, 50.66], [4.15, 10.17, 48.07], [2.5, 1.68, 48.07], [0.84, 0.96, 46.94], [12.02, 10.89, 46.94], [1.26, 11.62, 45.81], [5.39, 0.24, 45.81], [2.91, 1.48, 43.31], [3.75, 10.37, 43.31], [2.09, 9.65, 42.18], [3.33, 12.13, 42.18], [4.99, 0.44, 41.05], [1.67, 11.41, 41.05], [4.16, 10.17, 38.6], [2.5, 1.66, 38.44], [5.81, 10.89, 37.45], [4.56, 8.41, 37.45], [1.2, 11.63, 36.14], [2.87, 7.72, 36.35], [10.37, 3.95, 52.95], [11.17, 0.45, 52.95], [9.53, 12.13, 51.8], [10.78, 2.2, 51.8], [0.01, 2.92, 50.66], [9.12, 1.47, 50.66], [11.6, 0.24, 48.07], [9.96, 4.16, 48.07], [8.3, 3.44, 46.94], [7.05, 0.96, 46.94], [8.71, 1.68, 45.81], [0.43, 2.72, 45.81], [10.36, 3.96, 43.31], [11.2, 0.44, 43.31], [9.54, 12.14, 42.18], [10.78, 2.2, 42.18], [0.02, 2.92, 41.05], [9.12, 1.48, 41.05], [11.59, 0.27, 38.44], [9.93, 4.13, 38.55], [0.83, 0.97, 37.3], [12.0, 10.91, 37.34], [8.65, 1.69, 36.22], [10.37, 10.11, 36.22], [5.41, 6.43, 52.95], [6.21, 2.93, 52.95], [4.57, 2.2, 51.8], [5.81, 4.68, 51.8], [7.46, 5.41, 50.66], [4.16, 3.96, 50.66], [6.64, 2.72, 48.07], [4.99, 6.65, 48.07], [3.33, 5.93, 46.94], [2.09, 3.44, 46.94], [3.74, 4.16, 45.81], [7.88, 5.2, 45.81], [5.39, 6.44, 43.31], [6.23, 2.92, 43.31], [4.57, 2.2, 42.18], [5.81, 4.68, 42.18], [7.47, 5.41, 41.05], [4.15, 3.96, 41.05], [6.61, 2.75, 38.51], [5.0, 6.63, 38.54], [8.28, 3.44, 37.37], [7.03, 0.97, 37.4], [3.71, 4.22, 36.19], [5.37, 0.21, 36.3]], "largest_force_eV_per_A": 0.042}, "notes_on_the_results": {"warnings": ["CuInTe₂'s bare levels, and so the dipole, are those of its partly filled plane, and may be far from a real surface's. So may the line-up, where the crystals hardly bond."]}, "run_times": ["structure search with the learned potential PET-MAD and D3 (248 atoms): 510 s on 16 vCPUs (AMD EPYC).", "r²SCAN+rVV10 potentials and edges of a bulk crystal in our DFT code, 2 runs (6 to 8 atoms): 4 to 7 s each on 16 vCPUs (AMD EPYC).", "HSE06 band edges of a bulk crystal in our DFT code, 2 runs (6 to 8 atoms): 7 to 14 s each on 16 vCPUs (AMD EPYC).", "r²SCAN+rVV10 relaxation of a slab in our DFT code, 3 runs (120 to 248 atoms): 67 to 920 s each on 16 vCPUs (AMD EPYC).", "r²SCAN+rVV10 single point of a slab in our DFT code, 3 runs (120 to 248 atoms): 33 to 426 s each on 16 vCPUs (AMD EPYC)."]}